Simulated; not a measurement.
{"film": "amorphous Ga₂O₃", "defect": "an added H₂ molecule", "series": "H₂ molecules in amorphous Ga₂O₃, from site to site", "method": "Plane-wave PAW DFT in our DFT code, at the one k-point (¼, ¼, ¼) and at the film's own fixed lattice. r²SCAN found the structures, with the middle of a smooth cutoff at 330 eV in the searches and then at 540 eV. HSE06, DD-PBE0 and HISS are single points at those structures, at 510 eV. DD-PBE0 has 1/ε∞ = 0.307 of exact exchange, by the film's calculated ε∞, and HISS is a double range-separated hybrid. An even number of electrons was relaxed without spin, and then tested for a lower magnetic state in r²SCAN, but in the hybrids only at saddles with a narrow gap. \"HSE06, relaxed\" is no single point, but has each structure converged again in HSE06. At each charge DFT relaxed starting structures about the site, and for a full shell that stayed there a learned potential proposed more. The lowest form at the site was taken, which needn't be the lowest in the cell. Where hops were searched, it then settled, step by step, into any lower minimum that it reaches with its electrons kept, either over less than 0.2 eV or, if that minimum is no hop away, by a way no higher than its lowest hop. Values are for the settled form unless they say otherwise. Only intact H₂ was searched, and a split pair may lie lower. Its turning is treated as a harmonic vibration, which is crude in a wide void. A hop moves an O or H by over 1.5 Å to another site, or changes what an H is bonded to. It keeps any trapped electrons at every minimum and saddle on its way, and in r²SCAN has a barrier back of at least 0.15 eV. Its barrier is r²SCAN's highest saddle over the start, with no zero-point energy or correction for images. Where it has several, those within 0.1 eV of that one were tested too, and some lower ones, as where its prefactor is large. Its rate adds the waiting time over any of them that lengthens the wait by a quarter or more in some method. An untested one may still be the slowest. A rate is along that one way, and counts no time in any minimum but the start. A hop's end may fall further. A single hop may be undone, so these aren't the activation energies of diffusion. Climbing-image nudged elastic bands (NEBs) ran towards the likeliest neighbouring minima. A saddle was sought at each hump, and any that converged was relaxed down both sides, until saddles, or NEBs with no hump, joined the two ends, or a few rounds had run. The lowest hops found are given, with each sort of end in turn. Rates are from harmonic transition-state theory with quantum modes and no thermal expansion, times Skodje and Truhlar's tunnelling factor for a parabolic barrier. A prefactor is one saddle's rate divided by exp(−barrier/kT), so it includes the zero-point energy, which the barrier leaves out. Every method's rate has r²SCAN's prefactor, in which any other mode within 15 cm⁻¹ of zero counts as 15. The modes are the whole cell's, at the lower cutoff. Structures and charges are r²SCAN's. In, Ga and Zn count as bonded to O within 2.65, 2.35 and 2.5 Å, and to H within 2.45, 2.2 and 2.25. A bond to O is broken or made if it passes that by 0.15 Å on both sides. Coordinates are in Å from the O, the vacant site, the H or the middle of two H.", "film's_making": "The film is modelled by 8 cubic, periodic and stoichiometric cells of 180 atoms, with no surface and no hydrogen of their own. A learned potential cooled each from a melt, at 10 K/ps from 1,900 to 700 K, at no pressure. r²SCAN relaxed the cells to zero pressure, though a cube keeps a shear stress of about 1 GPa, and aged them: it put a vacancy (neutral, and +2) or a proton at each O, or a hydride beside each metal atom, relaxed, undid that and relaxed again, and kept any form that was over 0.04 eV lower with no O–O or metal–metal bond. A wider search can still find lower ones. A sputtered or ALD film isn't made so, and its structure may differ.", "known_errors": "At 34 sites r²SCAN's search was repeated with twice the effort and another seed. Of their 50 lowest barriers, 37 stayed within 0.05 eV. The rest moved by a median of 24%, and three several-fold, mostly as the defect began in another form. At the full cutoff and with opposite finite differences, 12 hops' r²SCAN prefactors moved by 0.08 of a decade (root mean square; 20%), but the harmonic approximation itself wasn't tested. Converged again in cells eight times as large, in r²SCAN at the lower cutoff, 61 barriers moved by 0.10 eV (root mean square; 12% of their mean), and most where the defect rearranges the film widely. Nine more had saddles whose filled level lay over r²SCAN's conduction edge or within 0.3 eV of it, and at least four of those ionised. Even with their electrons kept at the defect, the nine fell by 25% on average (17% in HSE06 at those structures), and two by over 75%. At the same structures, 31 r²SCAN barriers differed in VASP by 0.05 eV (root mean square; 6%). Against the RPA at the same structures, 36 barriers of defects with H were on average 12% lower in r²SCAN, and 7 to 8% in HSE06 and DD-PBE0, while HISS's scattered by 12%. For 24 of bare vacancies, the root mean square difference was 5% in HSE06 and DD-PBE0, 10% in r²SCAN and 14% in HISS.", "lab_check": "We found no measured barrier or rate that is known to be this defect's, so these values are unchecked. Models of films' anneals and transistors' drift that were built on like calculations have missed their tests against measurements.", "cell": {"atoms": "Ga72 O108", "side_Å": 12.95, "film's_density_g/cm³": 5.26}, "site": "cell 1, site 133, an O that was chosen beside its cell's widest void", "charges": [{"charge": "0", "start": {"hydrogen_is": "H₂", "hydrogen": [{"nearest_O_Å": 2.598, "other_H_Å": 0.744, "Bader_charge_e": 0.0}, {"nearest_O_Å": 2.677, "other_H_Å": 0.744, "Bader_charge_e": 0.0}]}, "search": "33 relaxations at neighbouring places, 34 NEBs and 26 saddles", "hops": [{"hop": "from H₂ to one H on metal and a hydroxyl", "saddles_on_the_way": 2, "H_moves_Å": [2.04, 2.71], "film's_change": {"furthest_move": "O by 0.86 Å", "move_over_0.5_Å": "4 O and 2 Ga", "bonds_broken": "4 Ga–O", "bonds_made": "2 Ga–O"}, "saddle": {"its_unstable_mode_moves_most": "H", "hydrogen": [{"nearest_O_Å": 1.384, "next_O_Å": 2.65, "between_those_O_Å": 2.77, "nearest_O's_metals": "Ga at 1.87 Å (5 O), Ga at 1.87 Å (6 O)", "other_H_Å": 0.904, "Bader_charge_e": 0.37}, {"nearest_O_Å": 2.281, "its_metals": "Ga at 1.96 Å (4 O)", "other_H_Å": 0.904, "Bader_charge_e": -0.38}], "atoms_within_3.5_Å_of_the_moving_H_xyz": "H 0.00 0.00 0.00; H -0.82 -0.37 -0.09; O 1.15 0.74 0.21; Ga -1.41 -1.88 1.01; Ga 0.50 2.47 0.45; O -0.77 2.33 -0.99; O -0.89 -0.62 2.45; O 0.04 -2.79 0.17; Ga 2.88 0.19 0.66; O -1.18 2.30 1.50; O 2.68 -1.54 -0.18; Ga -2.39 1.98 -0.07; Ga -1.81 0.99 2.67; Ga 0.95 -0.68 3.21; Ga 1.82 -2.83 0.84", "imaginary_wavenumber_cm⁻¹": 583}, "end": {"hydrogen_is": "one H on metal and a hydroxyl", "hydrogen": [{"nearest_O_Å": 0.968, "next_O_Å": 2.55, "between_those_O_Å": 2.68, "nearest_O's_metals": "Ga at 1.93 Å (5 O), Ga at 1.98 Å (6 O)", "other_H_Å": 1.998, "Bader_charge_e": 0.6}, {"nearest_O_Å": 2.517, "its_metals": "Ga at 1.63 Å (4 O)", "other_H_Å": 1.998, "Bader_charge_e": -0.46}]}, "end_over_the_start_eV": {"r²SCAN": 0.49, "HSE06": 0.43, "DD-PBE0": 0.39, "HISS": 0.32, "HSE06, relaxed": 0.43}, "barrier_eV": {"r²SCAN": 1.23, "HSE06": 1.29, "DD-PBE0": 1.31, "HISS": 1.32, "HSE06, relaxed": 1.29}, "barrier's_range_across_methods": {"eV": 0.09, "percent_of_their_mean": 7}, "zero-point_change_eV": 0.04, "rates": {"100 °C": {"prefactor_THz": 0.26, "log10_of_the_rate_per_second": {"r²SCAN": -5.3, "HSE06": -6.0, "DD-PBE0": -6.3, "HISS": -6.4, "HSE06, relaxed": -6.0}, "range_in_decades": 1.2, "H's_rate_over_D's": 1.8}, "250 °C": {"prefactor_THz": 0.19, "log10_of_the_rate_per_second": {"r²SCAN": -0.6, "HSE06": -1.2, "DD-PBE0": -1.3, "HISS": -1.4, "HSE06, relaxed": -1.2}, "range_in_decades": 0.8, "H's_rate_over_D's": 1.8}, "400 °C": {"prefactor_THz": 0.15, "log10_of_the_rate_per_second": {"r²SCAN": 1.9, "HSE06": 1.5, "DD-PBE0": 1.4, "HISS": 1.3, "HSE06, relaxed": 1.5}, "range_in_decades": 0.6, "H's_rate_over_D's": 1.8}}}, {"hop": "from H₂ to one H on metal and a hydroxyl", "saddles_on_the_way": 1, "H_moves_Å": [1.53, 2.95], "film's_change": {"furthest_move": "Ga by 0.36 Å"}, "saddle": {"its_unstable_mode_moves_most": "H", "hydrogen": [{"nearest_O_Å": 1.166, "next_O_Å": 2.69, "between_those_O_Å": 2.95, "nearest_O's_metals": "Ga at 1.84 Å (5 O), Ga at 1.94 Å (6 O), Ga at 2.21 Å (5 O)", "other_H_Å": 1.076, "Bader_charge_e": 0.47}, {"nearest_O_Å": 2.154, "its_metals": "Ga at 1.83 Å (5 O)", "other_H_Å": 1.076, "Bader_charge_e": -0.45}], "atoms_within_3.5_Å_of_the_moving_H_xyz": "H 0.00 0.00 0.00; H -0.63 -0.68 0.54; O 0.34 1.10 -0.18; Ga -1.60 0.84 0.85; Ga 1.40 1.44 1.40; O 2.03 -0.39 1.72; O -0.32 1.28 2.36; O -2.68 0.07 -0.49; Ga 1.29 1.95 -1.51; O 0.26 1.61 -3.06; O -0.28 -1.63 3.08", "imaginary_wavenumber_cm⁻¹": 1031}, "end": {"hydrogen_is": "one H on metal and a hydroxyl", "hydrogen": [{"nearest_O_Å": 0.971, "next_O_Å": 2.72, "between_those_O_Å": 2.93, "nearest_O's_metals": "Ga at 1.88 Å (5 O), Ga at 1.98 Å (6 O), Ga at 2.30 Å (5 O)", "other_H_Å": 1.973, "Bader_charge_e": 0.61}, {"nearest_O_Å": 2.404, "its_metals": "Ga at 1.62 Å (5 O)", "other_H_Å": 1.973, "Bader_charge_e": -0.47}]}, "end_over_the_start_eV": {"r²SCAN": 1.03, "HSE06": 1.02, "DD-PBE0": 1.0, "HISS": 1.03, "HSE06, relaxed": 1.02}, "barrier_eV": {"r²SCAN": 1.34, "HSE06": 1.38, "DD-PBE0": 1.38, "HISS": 1.46, "HSE06, relaxed": 1.39}, "barrier's_range_across_methods": {"eV": 0.12, "percent_of_their_mean": 9}, "zero-point_change_eV": 0.05, "rates": {"100 °C": {"prefactor_THz": 0.04, "log10_of_the_rate_per_second": {"r²SCAN": -7.6, "HSE06": -8.0, "DD-PBE0": -8.1, "HISS": -9.2, "HSE06, relaxed": -8.1}, "range_in_decades": 1.6, "H's_rate_over_D's": 2.6}, "250 °C": {"prefactor_THz": 0.021, "log10_of_the_rate_per_second": {"r²SCAN": -2.6, "HSE06": -3.0, "DD-PBE0": -3.0, "HISS": -3.8, "HSE06, relaxed": -3.0}, "range_in_decades": 1.1, "H's_rate_over_D's": 2.3}, "400 °C": {"prefactor_THz": 0.014, "log10_of_the_rate_per_second": {"r²SCAN": 0.1, "HSE06": -0.2, "DD-PBE0": -0.2, "HISS": -0.8, "HSE06, relaxed": -0.2}, "range_in_decades": 0.9, "H's_rate_over_D's": 2.1}}}, {"hop": "H₂ moves to another place", "saddles_on_the_way": 1, "H_moves_Å": [4.42, 4.32], "film's_change": {"furthest_move": "O by 0.20 Å"}, "saddle": {"its_unstable_mode_moves_most": "H", "hydrogen": [{"nearest_O_Å": 2.09, "other_H_Å": 0.734, "Bader_charge_e": -0.06}, {"nearest_O_Å": 2.125, "other_H_Å": 0.734, "Bader_charge_e": 0.05}], "atoms_within_3.5_Å_of_the_moving_H_xyz": "H 0.00 0.00 0.00; H -0.34 0.63 0.19; O 1.39 0.82 -1.38; O 1.35 0.21 1.67; O -1.55 -0.86 1.36; Ga -2.45 -0.27 -0.19; O -1.84 1.29 -1.11; Ga -0.15 1.64 -1.89; Ga 2.29 1.01 0.30; Ga -0.42 0.10 2.54; O -2.39 -1.11 -1.86; O -1.19 1.77 2.68", "imaginary_wavenumber_cm⁻¹": 423}, "end": {"hydrogen_is": "H₂", "hydrogen": [{"nearest_O_Å": 1.922, "other_H_Å": 0.741, "Bader_charge_e": 0.07}, {"nearest_O_Å": 2.223, "other_H_Å": 0.741, "Bader_charge_e": -0.09}]}, "end_over_the_start_eV": {"r²SCAN": 0.92, "HSE06": 0.94, "DD-PBE0": 0.92, "HISS": 0.88, "HSE06, relaxed": 0.95}, "barrier_eV": {"r²SCAN": 1.41, "HSE06": 1.44, "DD-PBE0": 1.42, "HISS": 1.43, "HSE06, relaxed": 1.44}, "barrier's_range_across_methods": {"eV": 0.03, "percent_of_their_mean": 2}, "zero-point_change_eV": 0.14, "rates": {"100 °C": {"prefactor_THz": 0.002, "log10_of_the_rate_per_second": {"r²SCAN": -9.8, "HSE06": -10.1, "DD-PBE0": -9.9, "HISS": -10.0, "HSE06, relaxed": -10.2}, "range_in_decades": 0.4, "H's_rate_over_D's": 0.8}, "250 °C": {"prefactor_THz": 0.0036, "log10_of_the_rate_per_second": {"r²SCAN": -4.0, "HSE06": -4.3, "DD-PBE0": -4.1, "HISS": -4.2, "HSE06, relaxed": -4.3}, "range_in_decades": 0.3, "H's_rate_over_D's": 1.0}, "400 °C": {"prefactor_THz": 0.0048, "log10_of_the_rate_per_second": {"r²SCAN": -0.9, "HSE06": -1.1, "DD-PBE0": -1.0, "HISS": -1.0, "HSE06, relaxed": -1.1}, "range_in_decades": 0.2, "H's_rate_over_D's": 1.1}}}]}], "note_on_the_runs": "A run of rough relaxations has up to four, with the time of all and the steps of the longest.", "run_times": ["rough r²SCAN relaxations of a search, in our DFT code, 9 runs (182 atoms): 123 to 890 s each on 8 vCPUs (AMD EPYC).", "rough r²SCAN bands, with their saddles and descents, in our DFT code, 34 runs (182 atoms): 135 to 2,731 s each on 8 vCPUs (AMD EPYC, Intel Xeon).", "r²SCAN saddle search and single point, in our DFT code, 3 runs (182 atoms): 283 to 455 s each on 8 vCPUs (AMD EPYC).", "single points in HSE06, DD-PBE0, HISS, with the search for lower states, in our DFT code, 6 runs (182 atoms): 35 to 57 s each on one H200.", "HSE06 saddle search and single point, in our DFT code, 3 runs (182 atoms): 24 to 48 s each on one H200.", "r²SCAN relaxation and single point, in our DFT code, 3 runs (182 atoms): 274 to 283 s each on 8 vCPUs (AMD EPYC).", "HSE06 relaxation and single point, in our DFT code, 3 runs (182 atoms): 26 to 29 s each on one H200.", "the whole cell's rough r²SCAN force constants, by finite differences, in our DFT code, 4 runs (182 atoms): 175 to 268 s each on one H200."]}